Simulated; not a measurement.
{"series": "Guests in NbO-type WN, between the sites", "what_changes": "the guest", "about": "These values are gathered from the members' own records, and the series may have further members that aren't given here. A pair of members is compared in the methods that have both. The methods disagree on it if two put it in opposite orders, each by more than any stated margin, and it's otherwise too close to tell if one is within that margin. Signs are counted likewise. A percentage is null where the mean size is within the margin. Agreement between methods doesn't show that they're right.", "quantities": [{"quantity": "the solution energy from the guest's element, in eV", "methods_and_checks": ["Calculated in the DFT code at 0 K, at r²SCAN's structures, which began from a learned potential's search. The other methods are single points. These solution energies haven't been checked against measurements."], "members": [{"member": "Li", "r²SCAN": -1.85, "PBEsol": -1.87, "RPBE": -1.55, "optB86b-vdW": -1.87}, {"member": "Be", "r²SCAN": -1.05, "PBEsol": -1.0, "RPBE": -0.75, "optB86b-vdW": -1.01}, {"member": "Na", "r²SCAN": 0.74, "PBEsol": 0.73, "RPBE": 1.23, "optB86b-vdW": 0.64}, {"member": "Mg", "r²SCAN": -1.3, "PBEsol": -1.14, "RPBE": -0.79, "optB86b-vdW": -1.23}, {"member": "Al", "r²SCAN": -1.82, "PBEsol": -1.6, "RPBE": -1.28, "optB86b-vdW": -1.65}, {"member": "Si", "r²SCAN": -0.62, "PBEsol": -0.7, "RPBE": -0.22, "optB86b-vdW": -0.5}, {"member": "K", "r²SCAN": 6.45, "PBEsol": 5.71, "RPBE": 6.58, "optB86b-vdW": 5.6}, {"member": "Ca", "r²SCAN": 0.9, "PBEsol": 0.36, "RPBE": 1.15, "optB86b-vdW": 0.3}, {"member": "Sc", "r²SCAN": -2.51, "PBEsol": -2.81, "RPBE": -2.12, "optB86b-vdW": -2.77}, {"member": "Ti", "r²SCAN": -2.6, "PBEsol": -2.82, "RPBE": -2.22, "optB86b-vdW": -2.72}, {"member": "V", "r²SCAN": -1.7, "PBEsol": -1.75, "RPBE": -1.26, "optB86b-vdW": -1.66}, {"member": "Cr", "r²SCAN": -0.95, "PBEsol": -0.54, "RPBE": -0.34, "optB86b-vdW": -0.54}, {"member": "Mn", "r²SCAN": -0.11, "PBEsol": -0.07, "RPBE": 0.22, "optB86b-vdW": -0.07}, {"member": "Fe", "r²SCAN": 0.61, "PBEsol": 0.38, "RPBE": 0.77, "optB86b-vdW": 0.39}, {"member": "Co", "r²SCAN": 0.78, "PBEsol": 0.98, "RPBE": 1.25, "optB86b-vdW": 0.96}, {"member": "Ni", "r²SCAN": 1.12, "PBEsol": 1.64, "RPBE": 1.8, "optB86b-vdW": 1.64}, {"member": "Cu", "r²SCAN": 2.47, "PBEsol": 2.38, "RPBE": 2.67, "optB86b-vdW": 2.41}, {"member": "Zn", "r²SCAN": 1.55, "PBEsol": 1.61, "RPBE": 1.94, "optB86b-vdW": 1.64}, {"member": "Ga", "r²SCAN": 1.34, "PBEsol": 1.3, "RPBE": 1.73, "optB86b-vdW": 1.44}, {"member": "Ge", "r²SCAN": 2.61, "PBEsol": 2.43, "RPBE": 2.85, "optB86b-vdW": 2.62}, {"member": "Y", "r²SCAN": 0.7, "PBEsol": 0.04, "RPBE": 0.69, "optB86b-vdW": 0.06}, {"member": "Zr", "r²SCAN": -1.02, "PBEsol": -1.61, "RPBE": -0.98, "optB86b-vdW": -1.5}, {"member": "Nb", "r²SCAN": -0.63, "PBEsol": -1.11, "RPBE": -0.55, "optB86b-vdW": -0.96}, {"member": "Mo", "r²SCAN": 0.4, "PBEsol": 0.03, "RPBE": 0.51, "optB86b-vdW": 0.15}, {"member": "Ru", "r²SCAN": 1.71, "PBEsol": 1.66, "RPBE": 1.94, "optB86b-vdW": 1.7}, {"member": "Rh", "r²SCAN": 2.38, "PBEsol": 2.38, "RPBE": 2.62, "optB86b-vdW": 2.42}, {"member": "Pd", "note": "In its lowest form the guest has taken a host atom's site, and pushed that atom out.", "r²SCAN": 3.97, "PBEsol": 3.45, "RPBE": 3.85, "optB86b-vdW": 3.57}, {"member": "Ag", "note": "In its lowest form the guest has taken a host atom's site, and pushed that atom out.", "r²SCAN": 5.14, "PBEsol": 4.66, "RPBE": 5.03, "optB86b-vdW": 4.75}, {"member": "Cd", "note": "In its lowest form the guest has taken a host atom's site, and pushed that atom out.", "r²SCAN": 4.74, "PBEsol": 4.4, "RPBE": 4.82, "optB86b-vdW": 4.47}, {"member": "In", "note": "In its lowest form the guest has taken a host atom's site, and pushed that atom out.", "r²SCAN": 4.4, "PBEsol": 4.13, "RPBE": 4.62, "optB86b-vdW": 4.25}, {"member": "Sn", "note": "In its lowest form the guest has taken a host atom's site, and pushed that atom out.", "r²SCAN": 4.8, "PBEsol": 4.4, "RPBE": 4.88, "optB86b-vdW": 4.56}, {"member": "Sb", "note": "In its lowest form the guest has taken a host atom's site, and pushed that atom out.", "r²SCAN": 5.82, "PBEsol": 5.13, "RPBE": 5.66, "optB86b-vdW": 5.35}, {"member": "La", "note": "Its own record lists a doubt.", "r²SCAN": 3.71, "PBEsol": 3.22, "RPBE": 3.83, "optB86b-vdW": 3.19}, {"member": "Hf", "r²SCAN": -1.27, "PBEsol": -1.63, "RPBE": -1.01, "optB86b-vdW": -1.53}, {"member": "Ta", "r²SCAN": -0.5, "PBEsol": -0.97, "RPBE": -0.39, "optB86b-vdW": -0.81}, {"member": "Re", "note": "In its lowest form the guest has taken a host atom's site, and pushed that atom out.", "r²SCAN": 1.56, "PBEsol": 1.17, "RPBE": 1.65, "optB86b-vdW": 1.31}, {"member": "Os", "note": "In its lowest form the guest has taken a host atom's site, and pushed that atom out. Its own record lists a doubt.", "r²SCAN": 2.48, "PBEsol": 2.07, "RPBE": 2.53, "optB86b-vdW": 2.19}, {"member": "Ir", "note": "In its lowest form the guest has taken a host atom's site, and pushed that atom out.", "r²SCAN": 3.02, "PBEsol": 2.57, "RPBE": 3.04, "optB86b-vdW": 2.71}, {"member": "Pt", "note": "In its lowest form the guest has taken a host atom's site, and pushed that atom out.", "r²SCAN": 4.07, "PBEsol": 3.49, "RPBE": 3.99, "optB86b-vdW": 3.66}, {"member": "Au", "r²SCAN": 5.36, "PBEsol": 5.19, "RPBE": 5.36, "optB86b-vdW": 5.14}, {"member": "Bi", "note": "In its lowest form the guest has taken a host atom's site, and pushed that atom out.", "r²SCAN": 7.33, "PBEsol": 6.59, "RPBE": 7.0, "optB86b-vdW": 6.69}], "agreement": {"margin": 0.05, "PBEsol against r²SCAN": {"on_each_member's_sign": {"agree": 39, "disagree": 0, "too_close_to_tell": 2}, "on_each_pair's_order": {"agree": 781, "disagree": 15, "too_close_to_tell": 24}, "mean_difference": -0.238, "mean_absolute_difference_as_percent_of_the_mean_size": 13.3, "mean_absolute_difference_in_changes_between_members_as_percent_of_their_mean_size": 11.6}, "RPBE against r²SCAN": {"on_each_member's_sign": {"agree": 40, "disagree": 1}, "on_each_pair's_order": {"agree": 795, "disagree": 10, "too_close_to_tell": 15}, "mean_difference": 0.208, "mean_absolute_difference_as_percent_of_the_mean_size": 10.3, "mean_absolute_difference_in_changes_between_members_as_percent_of_their_mean_size": 8.4}, "optB86b-vdW against r²SCAN": {"on_each_member's_sign": {"agree": 41, "disagree": 0}, "on_each_pair's_order": {"agree": 792, "disagree": 13, "too_close_to_tell": 15}, "mean_difference": -0.177, "mean_absolute_difference_as_percent_of_the_mean_size": 11.1, "mean_absolute_difference_in_changes_between_members_as_percent_of_their_mean_size": 10.7}}}, {"quantity": "the migration barrier as an interstitial, along the easiest direction, in eV", "methods_and_checks": ["Calculated in the DFT code at 0 K, at r²SCAN's structures, which began from a learned potential's search. The other methods are single points. Interstitials' barriers in compounds haven't been checked against measurements."], "members": [{"member": "Li", "r²SCAN": 7.1, "PBEsol": 7.18, "RPBE": 6.83, "optB86b-vdW": 7.05}, {"member": "Be", "r²SCAN": 6.11, "PBEsol": 6.0, "RPBE": 5.65, "optB86b-vdW": 5.9}, {"member": "Na", "r²SCAN": 6.84, "PBEsol": 6.94, "RPBE": 6.49, "optB86b-vdW": 6.71}, {"member": "Mg", "note": "Its own record lists a doubt.", "r²SCAN": 7.66, "PBEsol": 7.74, "RPBE": 7.2, "optB86b-vdW": 7.5}, {"member": "Al", "note": "Its own record lists a doubt.", "r²SCAN": 7.4, "PBEsol": 7.49, "RPBE": 6.97, "optB86b-vdW": 7.25}, {"member": "Si", "note": "Its own record lists a doubt.", "r²SCAN": 7.11, "PBEsol": 6.93, "RPBE": 6.47, "optB86b-vdW": 6.66}, {"member": "K", "r²SCAN": 3.44, "PBEsol": 3.99, "RPBE": 3.7, "optB86b-vdW": 3.93}, {"member": "Ca", "r²SCAN": 6.62, "PBEsol": 6.8, "RPBE": 6.36, "optB86b-vdW": 6.56}, {"member": "Sc", "note": "Its own record lists a doubt.", "r²SCAN": 7.39, "PBEsol": 7.37, "RPBE": 6.87, "optB86b-vdW": 7.22}, {"member": "Ti", "note": "Its own record lists a doubt.", "r²SCAN": 6.3, "PBEsol": 6.4, "RPBE": 6.05, "optB86b-vdW": 6.16}, {"member": "V", "note": "Its own record lists a doubt.", "r²SCAN": 6.79, "PBEsol": 6.69, "RPBE": 6.25, "optB86b-vdW": 6.55}, {"member": "Cr", "r²SCAN": 6.16, "PBEsol": 5.91, "RPBE": 5.71, "optB86b-vdW": 5.73}, {"member": "Mn", "note": "Its own record lists a doubt.", "r²SCAN": 5.77, "PBEsol": 5.65, "RPBE": 5.41, "optB86b-vdW": 5.45}, {"member": "Fe", "note": "Its own record lists a doubt.", "r²SCAN": 6.93, "PBEsol": 6.72, "RPBE": 6.31, "optB86b-vdW": 6.61}, {"member": "Co", "note": "Its own record lists a doubt.", "r²SCAN": 5.86, "PBEsol": 5.48, "RPBE": 5.29, "optB86b-vdW": 5.4}, {"member": "Ni", "note": "Its own record lists a doubt.", "r²SCAN": 5.95, "PBEsol": 5.44, "RPBE": 5.2, "optB86b-vdW": 5.34}, {"member": "Cu", "note": "Its own record lists a doubt.", "r²SCAN": 4.14, "PBEsol": 4.16, "RPBE": 3.83, "optB86b-vdW": 3.95}, {"member": "Zn", "r²SCAN": 5.31, "PBEsol": 5.14, "RPBE": 4.82, "optB86b-vdW": 4.95}, {"member": "Ga", "r²SCAN": 5.63, "PBEsol": 5.49, "RPBE": 5.11, "optB86b-vdW": 5.24}, {"member": "Ge", "r²SCAN": 5.23, "PBEsol": 4.89, "RPBE": 4.61, "optB86b-vdW": 4.82}, {"member": "Y", "r²SCAN": 6.38, "PBEsol": 6.6, "RPBE": 6.17, "optB86b-vdW": 6.37}, {"member": "Zr", "note": "Its own record lists a doubt.", "r²SCAN": 6.35, "PBEsol": 6.56, "RPBE": 6.14, "optB86b-vdW": 6.32}, {"member": "Nb", "note": "Its own record lists a doubt.", "r²SCAN": 6.77, "PBEsol": 7.04, "RPBE": 6.54, "optB86b-vdW": 6.8}, {"member": "Mo", "note": "Its own record lists a doubt.", "r²SCAN": 5.5, "PBEsol": 5.64, "RPBE": 5.3, "optB86b-vdW": 5.4}, {"member": "Ru", "note": "Its own record lists a doubt.", "r²SCAN": 5.01, "PBEsol": 5.07, "RPBE": 4.79, "optB86b-vdW": 4.85}, {"member": "Rh", "r²SCAN": 4.92, "PBEsol": 4.83, "RPBE": 4.44, "optB86b-vdW": 4.67}, {"member": "Pd", "note": "In its lowest form the guest has taken a host atom's site, and pushed that atom out.", "r²SCAN": 3.84, "PBEsol": 4.28, "RPBE": 3.79, "optB86b-vdW": 3.97}, {"member": "Ag", "note": "In its lowest form the guest has taken a host atom's site, and pushed that atom out.", "r²SCAN": 3.81, "PBEsol": 4.06, "RPBE": 3.7, "optB86b-vdW": 3.82}, {"member": "Cd", "note": "In its lowest form the guest has taken a host atom's site, and pushed that atom out.", "r²SCAN": 4.78, "PBEsol": 4.91, "RPBE": 4.56, "optB86b-vdW": 4.68}, {"member": "In", "note": "In its lowest form the guest has taken a host atom's site, and pushed that atom out.", "r²SCAN": 5.66, "PBEsol": 5.69, "RPBE": 5.28, "optB86b-vdW": 5.44}, {"member": "Sn", "note": "In its lowest form the guest has taken a host atom's site, and pushed that atom out. Its own record lists a doubt.", "r²SCAN": 5.52, "PBEsol": 5.62, "RPBE": 5.12, "optB86b-vdW": 5.32}, {"member": "Sb", "note": "In its lowest form the guest has taken a host atom's site, and pushed that atom out.", "r²SCAN": 4.56, "PBEsol": 4.85, "RPBE": 4.34, "optB86b-vdW": 4.53}, {"member": "La", "note": "Its own record lists a doubt.", "r²SCAN": 5.78, "PBEsol": 5.69, "RPBE": 5.31, "optB86b-vdW": 5.57}, {"member": "Hf", "note": "Its own record lists a doubt.", "r²SCAN": 6.3, "PBEsol": 6.39, "RPBE": 6.04, "optB86b-vdW": 6.17}, {"member": "Ta", "r²SCAN": 7.65, "PBEsol": 7.91, "RPBE": 7.33, "optB86b-vdW": 7.65}, {"member": "Re", "note": "In its lowest form the guest has taken a host atom's site, and pushed that atom out.", "r²SCAN": 5.11, "PBEsol": 5.39, "RPBE": 4.99, "optB86b-vdW": 5.12}, {"member": "Os", "note": "In its lowest form the guest has taken a host atom's site, and pushed that atom out. Its own record lists a doubt.", "r²SCAN": 4.96, "PBEsol": 5.34, "RPBE": 4.88, "optB86b-vdW": 5.05}, {"member": "Ir", "note": "In its lowest form the guest has taken a host atom's site, and pushed that atom out.", "r²SCAN": 4.97, "PBEsol": 5.41, "RPBE": 4.91, "optB86b-vdW": 5.11}, {"member": "Pt", "note": "In its lowest form the guest has taken a host atom's site, and pushed that atom out.", "r²SCAN": 3.89, "PBEsol": 4.49, "RPBE": 3.79, "optB86b-vdW": 4.06}, {"member": "Au", "r²SCAN": 3.79, "PBEsol": 3.53, "RPBE": 3.39, "optB86b-vdW": 3.54}, {"member": "Bi", "note": "In its lowest form the guest has taken a host atom's site, and pushed that atom out. Its own record lists a doubt.", "r²SCAN": 4.21, "PBEsol": 4.33, "RPBE": 4.14, "optB86b-vdW": 4.21}], "agreement": {"margin": 0.05, "PBEsol against r²SCAN": {"on_each_member's_sign": {"agree": 41, "disagree": 0}, "on_each_pair's_order": {"agree": 749, "disagree": 30, "too_close_to_tell": 41}, "mean_difference": 0.062, "mean_absolute_difference_as_percent_of_the_mean_size": 3.6, "mean_absolute_difference_in_changes_between_members_as_percent_of_their_mean_size": 21.0}, "RPBE against r²SCAN": {"on_each_member's_sign": {"agree": 41, "disagree": 0}, "on_each_pair's_order": {"agree": 762, "disagree": 20, "too_close_to_tell": 38}, "mean_difference": -0.327, "mean_absolute_difference_as_percent_of_the_mean_size": 6.0, "mean_absolute_difference_in_changes_between_members_as_percent_of_their_mean_size": 17.0}, "optB86b-vdW against r²SCAN": {"on_each_member's_sign": {"agree": 41, "disagree": 0}, "on_each_pair's_order": {"agree": 760, "disagree": 21, "too_close_to_tell": 39}, "mean_difference": -0.143, "mean_absolute_difference_as_percent_of_the_mean_size": 3.4, "mean_absolute_difference_in_changes_between_members_as_percent_of_their_mean_size": 16.8}}}]}